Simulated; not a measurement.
{"title": "Diffusion of F through Mo, as an interstitial", "series": ["F in elemental metals, between the sites", "Light impurities in Mo, between the sites"], "method": "Plane-wave PAW DFT in VASP 6.6.1, in a neutral periodic cell of the ideal crystal, of fixed size, with no spin–orbit coupling. The supercells have no spin, though PBEsol tested the guest's main structures for a moment. The learned potentials PET-MAD-S 1.6 and PET-OMAD-S 1.0 proposed structures and shaped the optimiser's steps, and give none of the values. r²SCAN relaxed them with quicker settings: a coarse 2×2×2 k-mesh, a smearing of 0.2 eV, a cutoff of 400 eV, and softer PAW datasets, some with fewer semicore shells. Those also gave the guest's force constants, by central differences with the host held still. Its final energies are single points at 500 eV, with the recommended or harder datasets, on a 5×5×5 mesh in the coarse mesh's density (Harris's energy), extrapolated from a smearing of 0.1 eV to none. For those each structure was given any symmetry that it had within 0.1 Å, and stretched to those datasets' lattice, which was relaxed at 800 eV. r²SCAN+rVV10, PBEsol and RPBE gave single points at those structures on the coarse mesh, stretched to each one's own lattice (for r²SCAN+rVV10 only to first order, by the pressure), and take r²SCAN's correction for the mesh and its force constants. Each relaxed its own gases and elements.", "search": "Between them the potentials found 5 forms and tried 56 paths. r²SCAN's runs on those that could matter numbered 3 for single points, 1 for relaxations and 1 for searches for saddles. Each new saddle that converged was followed down to its ends. Twenty random cases were searched again, harder and from another seed but with the same potentials. They gave no path that was over 0.02 eV (1%) lower. The guest may push out a host atom that stays near, but the crystal has no other defect. In a real film, grain boundaries are often much faster than the lattice.", "definitions": "A migration barrier is the highest saddle of the lowest path found on which the guest can travel without end in those directions, over its lowest form. Directions are on the conventional cell's three axes. The diffusivity is a lone interstitial's, from harmonic transition-state theory for each hop found, summed over the crystal's network of them. It counts only the guest's own vibrations, and leaves out the host's, tunnelling, recrossing, expansion, melting and changes of phase. The theory fails where a barrier is under a few kT, and an error of 0.1 eV is 0.75 decades at 400 °C. The activation energy and D₀ are those of the tangent to ln D against 1/kT. The permeability is the interstitials' steady flux times a film's thickness, with 1 bar of each named gas on one side and no guest on the other. It assumes a dilute solution, surfaces in equilibrium with the gases, and that no compound of the guest forms, so under a reactive gas it's only a coefficient, to be scaled down to the guest's real activity. A relaxation volume is the defect's swelling of the crystal at a fixed shape: the rise in the cell's pressure times its volume, over the bulk modulus for an even scaling of the perfect crystal. A free crystal's can differ much where the crystal is anisotropic or its atoms shift under pressure, and a small one even in sign. The strain energy is roughly what the even swelling would release, and hasn't been taken off.", "known_errors": "We found no sound measurement for this sort of guest and host, so these values are unchecked. In tests, a still finer mesh moved barriers by up to 0.04 eV (3%) in eight cases, harder datasets at 600 eV by up to 0.01 eV (1%) in six, and a self-consistent density by as much in five. The fine mesh's own correction can be 0.2 eV (about 10%), so the path that the coarse one chose may not be quite the lowest. The cell's size wasn't tested. Relaxation volumes come from the coarse mesh, and were up to 12% off for five interstitials, and probably about 20% for copper's vacancy, though one doubtful test gave 50%. A hop that seemed to lie well under the highest had only one single point, which can miss its top.", "host": {"name": "Mo", "structure": "body-centred cubic", "space_group": "Im-3m (229)", "r²SCAN lattice constants, Å": [3.156, 3.156, 3.156], "r²SCAN bulk modulus, under a uniform stretch with no relaxation, GPa": 270, "supercell": "108 sites, about 13 Å or more from their images"}, "traps": "In r²SCAN, a vacancy binds this guest by 3.47 eV. With vacancies in equilibrium, r²SCAN has only about 10^-4 of the guests as interstitials at 400 °C. So a measured diffusivity would be that much lower, unless the guest moves faster with vacancies, which wasn't calculated. Such traps lower the effective diffusivity, but not the steady permeation by interstitials.", "values": {"migration barrier in all three dimensions, eV": {"static": {"r²SCAN": 0.19, "r²SCAN+rVV10": 0.2, "PBEsol": 0.21, "RPBE": 0.19}, "with zero-point energies": {"r²SCAN": 0.17, "r²SCAN+rVV10": 0.17, "PBEsol": 0.19, "RPBE": 0.16}}, "agreement": "r²SCAN, r²SCAN+rVV10, PBEsol and RPBE put the lowest static barrier from 0.19 to 0.21 eV, a spread of 11% of r²SCAN's value.", "diffusivity": {"log₁₀ D, with D in m²/s": {"100 °C": {"r²SCAN": -9.6, "r²SCAN+rVV10": -9.7, "PBEsol": -9.9, "RPBE": -9.5}, "400 °C": {"r²SCAN": -8.5, "r²SCAN+rVV10": -8.5, "PBEsol": -8.6, "RPBE": -8.4}, "800 °C": {"r²SCAN": -7.9, "r²SCAN+rVV10": -7.9, "PBEsol": -8.0, "RPBE": -7.9}}, "activation energy at 400 °C, eV": {"r²SCAN": 0.19, "r²SCAN+rVV10": 0.19, "PBEsol": 0.21, "RPBE": 0.18}, "log₁₀ D₀ at 400 °C, with D₀ in m²/s": {"r²SCAN": -7.0, "r²SCAN+rVV10": -7.0, "PBEsol": -7.0, "RPBE": -7.0}}, "log₁₀ of the permeability, in atoms m⁻¹ s⁻¹": {"under F₂": {"100 °C": {"r²SCAN": -4.5, "r²SCAN+rVV10": -4.2, "PBEsol": -8.1, "RPBE": -11.9}, "400 °C": {"r²SCAN": 5.5, "r²SCAN+rVV10": 5.6, "PBEsol": 3.4, "RPBE": 1.3}, "800 °C": {"r²SCAN": 10.1, "r²SCAN+rVV10": 10.2, "PBEsol": 8.9, "RPBE": 7.5}}, "under HF and H₂": {"100 °C": {"r²SCAN": -41.9, "r²SCAN+rVV10": -41.6, "PBEsol": -45.2, "RPBE": -47.7}, "400 °C": {"r²SCAN": -15.4, "r²SCAN+rVV10": -15.2, "PBEsol": -17.3, "RPBE": -18.6}, "800 °C": {"r²SCAN": -3.1, "r²SCAN+rVV10": -2.9, "PBEsol": -4.2, "RPBE": -5.1}}}}, "the lowest form, in r²SCAN": {"form": "The guest lies 1.76 Å from the nearest site, which is one of Mo.", "guest's nearest atoms' distances, Å": {"Mo": [2.03, 2.03, 2.03, 2.03]}, "guest's Bader charge, e": -0.82, "guest's Bader volume, Å³": 7.3, "quanta of the guest's vibrations, meV": [43, 67, 67], "relaxation volume, Å³": 11.5, "strain energy of the fixed cell, eV": 0.07, "atoms around the guest (x y z from it, Å)": "Mo 0.00 -1.82 -0.90; Mo -1.82 0.00 0.90; Mo 0.00 1.82 -0.90; Mo 1.82 0.00 0.90; Mo 0.00 1.61 2.42; Mo 0.00 -1.60 2.42; Mo 1.60 0.00 -2.42; Mo -1.60 0.00 -2.42"}, "the highest saddle for travel in all three dimensions, in r²SCAN": {"on a hop in which": "the guest moves 1.12 Å", "form": "The guest lies 1.63 Å from the nearest site, which is one of Mo.", "guest's nearest atoms' distances, Å": {"Mo": [1.99, 1.99, 2.08, 2.36, 2.36]}, "guest's Bader charge, e": -0.83, "guest's Bader volume, Å³": 7.4, "quanta of the guest's vibrations across the path, meV": [51, 80], "relaxation volume, Å³": 11.4, "strain energy of the fixed cell, eV": 0.07, "atoms around the guest (x y z from it, Å)": "Mo -1.92 0.36 -0.36; Mo 1.92 0.36 -0.36; Mo 0.00 -1.47 1.47; Mo 0.00 -1.32 -1.96; Mo 0.00 1.96 1.32; Mo 0.00 1.94 -1.94; Mo 1.59 0.30 2.87; Mo 1.59 -2.87 -0.30; Mo -1.59 0.30 2.87; Mo -1.59 -2.87 -0.30"}, "path": {"about": "These hops can be repeated without end, with any steps between forms that differ by under 0.35 Å, which are taken to have no barrier and aren't listed. Energies here are r²SCAN's with the quicker settings, which can be 0.1 eV or more off, over form A, which is the lowest. A form with no energy wasn't fully relaxed in DFT, and its shape may be a learned potential's.", "forms": {"A": {"energy, eV": 0.0, "form": "The guest lies 1.76 Å from the nearest site, which is one of Mo.", "guest's nearest atoms' distances, Å": {"Mo": [2.03, 2.03, 2.03, 2.03]}}}, "hops": [{"from": "A", "to": "A", "in which": "the guest moves 1.12 Å", "top, eV": 0.18}]}, "run_times": ["a perfect crystal, relaxed in r²SCAN in VASP, 3 runs (1 atoms): 62 to 124 s each on 32 vCPUs (AMD EPYC).", "a perfect crystal, relaxed in PBEsol in VASP, 2 runs (1 atoms): 40 to 48 s each on 32 vCPUs (AMD EPYC).", "a perfect crystal, relaxed in RPBE in VASP, 2 runs (1 atoms): 36 to 49 s each on 32 vCPUs (AMD EPYC).", "a perfect crystal, relaxed in r²SCAN+rVV10 in VASP, 2 runs (1 atoms): 50 to 160 s each on 32 vCPUs (AMD EPYC).", "a reference gas, relaxed in r²SCAN in VASP, with its vibrations, 3 runs (2 atoms): 197 to 355 s each on 16 vCPUs (AMD EPYC, Intel Xeon).", "a reference gas, relaxed in PBEsol in VASP, with its vibrations, 3 runs (2 atoms): 142 to 195 s each on 16 vCPUs (AMD EPYC, Intel Xeon).", "a reference gas, relaxed in RPBE in VASP, with its vibrations, 3 runs (2 atoms): 90 to 153 s each on 16 vCPUs (AMD EPYC).", "a reference gas, relaxed in r²SCAN+rVV10 in VASP, with its vibrations, 3 runs (2 atoms): 550 to 829 s each on 16 vCPUs (AMD EPYC).", "single points in r²SCAN and r²SCAN+rVV10 in VASP, with Bader charges by critic2, and r²SCAN's levels on the fine mesh, 3 runs (108 to 109 atoms): 5,588 to 8,632 s each on 32 vCPUs (AMD EPYC, Intel Xeon).", "a PBEsol single point in VASP, on the coarse mesh, 3 runs (108 to 109 atoms): 1,063 to 1,702 s each on 16 vCPUs (AMD EPYC).", "a RPBE single point in VASP, on the coarse mesh, 3 runs (108 to 109 atoms): 1,213 to 1,804 s each on 16 vCPUs (AMD EPYC).", "a search for forms and paths with the learned potential PET-MAD-S 1.6, which only proposes structures (109 atoms): 1,071 s on 8 vCPUs (AMD EPYC).", "a search for forms and paths with the learned potential PET-OMAD-S 1.0, which only proposes structures (109 atoms): 1,138 s on 8 vCPUs (AMD EPYC).", "the choice of the next runs, with any further paths from the learned potential PET-MAD-S 1.6, 3 runs: 2 to 3 s each on 4 vCPUs (AMD EPYC, Intel Xeon).", "a r²SCAN single point in VASP, to screen a proposed structure, 3 runs (109 atoms): 1,681 to 2,896 s each on 16 vCPUs (AMD EPYC).", "a r²SCAN relaxation in VASP, with the guest's force constants (109 atoms): 5,522 s on 32 vCPUs (AMD EPYC).", "a r²SCAN search for a saddle in VASP, with the guest's force constants and a descent to its ends (109 atoms): 7,842 s on 32 vCPUs (Intel Xeon).", "PBEsol single points in VASP, with and without spin, 2 runs (109 atoms): 2,767 to 2,773 s each on 16 vCPUs (AMD EPYC, Intel Xeon)."]}